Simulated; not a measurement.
{"material": "Pbcn FeAl₃Si₂(001) on Pbam PbZrO₃(001)", "family": "metals on semiconductors and insulators", "design": {"substrate": "PbZrO3", "film": "FeAl3Si2", "fit": 1}, "method": "One abrupt interface between two stoichiometric slabs in vacuum, at 0 K, with the film strained to the substrate. Indices are on the axes of each space group's standard setting. Each crystal was relaxed beforehand in r²SCAN+rVV10 in VASP. The learned potential PET-MAD ranked its faces and endings, and with D3 chose the arrangement, and but for magnetic metals and some other magnets set the film's thinning and inner displacements and each slab's far face, which DFT holds as they are. r²SCAN+rVV10 in our DFT code (PAW, 480 eV, dipole correction) relaxed up to 6 Å on each side of the interface, and the same atoms of each slab alone, for up to three pairs of endings. The values are those of the pair with the highest work of separation less the cost of its two cuts, which is the potential's less what the bare slabs gain in DFT. Band edges are those of the unstrained bulk crystals in HSE06, plus any spin–orbit shift from r²SCAN in VASP, lined up by the atoms' potentials in each slab's middle, and followed to the interface along any field there.", "check_against_measurements": {"summary": "The barriers were compared with published measurements on 249 pairs, whatever face was measured and with a pair's two barriers related by its measured gap, and were 0.45 eV off for electrons and 0.53 for holes (root mean square), with the largest misses on wide gaps. Their differences between two substrates under one metal beat predicting none, though for electrons only narrowly without the gaps of over 5 eV, but those between two metals on one substrate didn't: they were 0.44 eV off against 0.38, though 70% of those measured at 0.2 eV or more had the right sign. The works were compared with those of 62 pairs, mostly from liquid drops on ceramics or glass and then raised by 28% (the median by which the solid metals' calculated surface energies exceed their liquids' measured surface tensions), and were 0.76 J/m² too high on average, most of all on nitrides, SiC and diamond, and their differences were worse than predicting none (1.04 against 0.54 J/m²). The dipole is unchecked. Where two metals' barriers were calculated to differ by 0.65 eV or more, the measured difference was typically a third of that, so a ranking of metals is the calculation's, and may not hold in real contacts. The 25 electron barriers that were calculated at 0.6 eV or less, with 1.5 eV or more for holes, were 0.5 eV too low on average. About a fifth of the library was added after this comparison: most of its magnets, ordered alloys and semimetals, every crystal of over 24 atoms, and those with Pr, Nd or a noble gas. Eleven electron barriers with those metals, seven of them Cr's, were then 0.77 eV off, or 0.43 without Cr on BN, which was 2.2 eV too low. Three more were stopped unfinished.", "properties": {"electron barrier": {"bar": "missed, with an error in a change of substrate of 0.63 eV, against a bar of 0.40 and 1.31 for predicting no change", "least_change_taken_as_resolved": "0.65 eV"}, "hole barrier": {"bar": "missed, with an error in a change of substrate of 0.80 eV, against a bar of 0.40 and 1.71 for predicting no change", "least_change_taken_as_resolved": "0.8 eV"}}, "failed": {"a barrier's change between two metals on one substrate": "an error of 0.44 eV, against a bar of 0.40 and 0.38 for predicting no change", "work of separation": "an error in a change of 1.04 J/m², against a bar of 0.45 and 0.54 for predicting no change"}}, "known_limit": "Against measurements of liquid metals on crystals with a gap, this method's works of separation did worse than predicting no change. They are those of ideal, clean faces, and can be many times the measured ones, above all on diamond, SiC and nitrides.", "warnings": ["Only those faces of PbZrO₃ that have small cells were tried, so it may have one of lower energy.", "Nothing tests how far the two crystals would react in time, or whether this interface could be grown. Other faces, endings or oxygen contents can give very different values."], "caution": "Some of these results are doubtful; see the notes after them.", "substrate": {"formula": "PbZrO3", "space_group": "Pbam", "lattice_lengths_A": [5.88, 11.804, 8.193], "face": "(001)", "cells_in_the_ending": 1, "outer_planes_before_relaxing": "Zr₄O₄, O₄ at 0.5 Å, Pb₄O₄ at 2.3 Å", "on_the_relaxed_bare_face": "each element's outermost atom lies at a depth of 0.0 Å for O, 0.4 Å for Zr and 2.2 Å for Pb", "hse06_gap_eV": 3.53, "r2scan_rvv10_gap_without_spin_orbit_coupling_eV": 3.12, "spin_orbit_coupling_included": true, "bare_ionisation_energy_eV": 5.78, "bare_electron_affinity_eV": 2.24}, "film": {"formula": "FeAl3Si2", "space_group": "Pbcn", "lattice_lengths_A": [6.012, 6.014, 9.382], "face": "(001)", "cells_in_the_ending": 1, "outer_planes_before_relaxing": "Al₂, Al₂Si₂ at 1.4 Å, Fe₂ at 2.3 Å", "on_the_relaxed_bare_face": "each element's outermost atom lies at a depth of 0.0 Å for Al, 1.6 Å for Si and 2.5 Å for Fe", "note": "The lattice lengths are the unstrained crystal's, and the bare levels the strained film's.", "bare_work_function_eV": 4.7}, "fit": "2 cells of FeAl₃Si₂(001) on 1 of PbZrO₃(001), with [100] along [100], in 69.4 Å² and 192 atoms; the film is strained by −1.9% and −2.2% in the plane and +1.1% along its normal", "values": {"electron_barrier_eV": 0.01, "hole_barrier_eV": 3.52, "work_of_separation_J_per_m2": 2.12, "shortest_distance_across_A": 1.8, "interface_dipole_eV": 2.45}, "standard_errors": {"work_of_separation_J_per_m2": 0.04, "electron_barrier_eV": 0.22, "hole_barrier_eV": 0.22, "interface_dipole_eV": 0.48}, "definitions": {"electron_barrier_eV": "The substrate's conduction edge less the Fermi level.", "hole_barrier_eV": "The Fermi level less the substrate's valence edge.", "work_of_separation_J_per_m2": "The energy to part the interface into two relaxed slabs, with the film still strained.", "shortest_distance_across_A": "The shortest distance between an atom of the substrate and one of the film.", "interface_dipole_eV": "How far joining raises the film's levels against the substrate's, from where a common vacuum level puts them.", "standard_errors": "Rough allowances for tied endings, a field in a slab, charge in r²SCAN's bands or a semimetal's gap on the k-mesh. They aren't statistical, and leave out the method's own error."}, "search": ["the learned potential PET-MAD, with D3's dispersion, relaxed 72 placings of 9 pairs of endings, and has a work of separation of 2.31 J/m² for this one", "PbZrO₃ ends, before relaxing and in one cell of its face, in Zr₄O₄, O₄ at 0.5 Å, Pb₄O₄ at 2.3 Å", "FeAl₃Si₂ ends, before relaxing and in one cell of its face, in Al₂, Al₂Si₂ at 1.4 Å, Fe₂ at 2.3 Å"], "other_endings": ["in the same DFT with PbZrO₃ ending in O₄, Zr₄O₄ at 0.5 Å, Pb₄O₄ at 2.4 Å and FeAl₃Si₂ ending in Al₂Si₂, Fe₂ at 1.1 Å, Al₂Si₂ at 2.0 Å, which ranks 0.08 J/m² behind: electron barrier 0.46 eV, hole barrier 3.07 eV, dipole +1.48 eV and work of separation 2.04 J/m², with a bare ionisation energy of 5.81 eV for PbZrO₃, a bare work function of 4.22 eV for FeAl₃Si₂ and Si–O nearest across (its joined cell's furthest atom, of O, moved 0.66 Å)", "in the same DFT with FeAl₃Si₂ ending in Al₂Si₂, Fe₂ at 1.1 Å, Al₂Si₂ at 2.0 Å, which ranks 0.08 J/m² behind: electron barrier 0.42 eV, hole barrier 3.12 eV, dipole +1.56 eV and work of separation 2.04 J/m², with a bare work function of 4.22 eV for FeAl₃Si₂ and Al–O nearest across (its joined cell's furthest atom, of O, moved 0.73 Å)", "another pair of endings ties with the first, in this ranking or in the potential's alone, so its values could have come first"], "bonding": "shortest distance across 1.80 Å (Al–O, the film's atom first); contacts within 1.17 times their covalent radii and 0.7 Å of both atoms' shortest: Al–O 15.8 per nm² at 1.80–1.97 Å, Si–Zr 4.3 per nm² at 2.88–3.09 Å, Al–Zr 5.8 per nm² at 2.96–3.36 Å", "structure": {"cell_A": [[5.88, 0.0, 0.0], [0.0, 11.804, 0.0], [0.0, 0.0, 50.4]], "symbols": "Pb Pb Pb Pb O O O O O O O O Zr Zr Zr Zr O O O O Pb Pb Pb Pb O O O O O O O O Zr Zr Zr Zr O O O O Pb Pb Pb Pb O O O O O O O O Zr Zr Zr Zr O O O O Pb Pb Pb Pb O O O O O O O O Zr Zr Zr Zr O O O O Pb Pb Pb Pb O O O O O O O O Zr Zr Zr Zr O O O O Pb Pb Pb Pb O O O O O O O O Zr Zr Zr Zr O O O O Al Al Si Si Fe Fe Si Si Al Al Al Al Al Al Si Si Fe Fe Si Si Al Al Al Al Al Al Si Si Fe Fe Si Si Al Al Al Al Al Al Si Si Fe Fe Si Si Al Al Al Al Al Al Si Si Fe Fe Si Si Al Al Al Al Al Al Si Si Fe Fe Si Si Al Al Al Al", "substrate_atoms": 120, "positions_from_the_learned_potential_A": [[1.12, 1.36, 6.79], [4.75, 10.45, 6.81], [4.07, 4.54, 6.8], [1.8, 7.26, 6.81], [1.06, 10.87, 6.93], [4.81, 0.95, 6.93], [4.0, 6.84, 6.93], [1.88, 4.95, 6.93], [0.33, 2.7, 8.61], [5.56, 9.1, 8.61], [2.61, 8.61, 8.61], [3.27, 3.2, 8.61], [1.44, 4.42, 8.9], [4.43, 7.38, 8.9], [1.5, 10.32, 8.9], [4.38, 1.48, 8.9], [5.88, 5.9, 8.97], [2.94, 11.8, 8.97], [5.88, 11.8, 9.44], [2.94, 5.9, 9.44], [1.17, 1.44, 10.97], [4.7, 10.37, 10.97], [4.11, 4.47, 10.97], [1.76, 7.35, 10.97], [1.34, 9.96, 10.96], [4.55, 1.85, 10.96], [4.27, 7.75, 10.96], [1.61, 4.05, 10.96], [0.0, 0.0, 12.62], [2.94, 5.9, 12.62], [0.0, 5.9, 12.83], [2.94, 0.0, 12.83], [4.46, 7.37, 13.01], [1.42, 4.43, 13.01], [4.36, 1.47, 13.01], [1.52, 10.34, 13.01], [5.7, 8.99, 13.28], [0.18, 2.82, 13.28], [3.12, 3.09, 13.28], [2.76, 8.72, 13.28], [1.23, 1.52, 15.06], [4.65, 10.28, 15.06], [4.17, 4.38, 15.06], [1.71, 7.42, 15.06], [1.18, 10.69, 15.06], [4.7, 1.11, 15.06], [4.12, 7.01, 15.06], [1.76, 4.79, 15.06], [0.18, 2.82, 16.85], [5.7, 8.99, 16.85], [2.76, 8.72, 16.85], [3.12, 3.09, 16.85], [1.42, 4.43, 17.11], [4.46, 7.37, 17.11], [1.52, 10.34, 17.11], [4.36, 1.47, 17.11], [0.0, 5.9, 17.3], [2.94, 0.0, 17.3], [0.0, 0.0, 17.5], [2.94, 5.9, 17.5], [1.19, 1.45, 19.16], [4.69, 10.35, 19.16], [4.13, 4.45, 19.16], [1.75, 7.35, 19.16], [1.32, 9.95, 19.16], [4.56, 1.86, 19.16], [4.26, 7.76, 19.16], [1.62, 4.04, 19.16], [0.0, 0.0, 20.82], [2.94, 5.9, 20.82], [0.0, 5.9, 21.02], [2.94, 0.0, 21.02], [4.46, 7.37, 21.2], [1.42, 4.43, 21.2], [4.36, 1.47, 21.2], [1.52, 10.34, 21.2], [5.7, 8.99, 21.47], [0.18, 2.82, 21.47], [3.12, 3.09, 21.47], [2.76, 8.72, 21.47], [1.23, 1.52, 23.26], [4.65, 10.28, 23.26], [4.17, 4.38, 23.26], [1.71, 7.42, 23.26], [1.18, 10.69, 23.26], [4.7, 1.11, 23.26], [4.12, 7.01, 23.26], [1.76, 4.79, 23.26], [0.06, 2.94, 25.05], [5.78, 8.9, 25.13], [2.83, 8.76, 25.17], [3.09, 3.06, 25.11], [1.44, 4.4, 25.3], [4.42, 7.32, 25.3], [1.52, 10.4, 25.27], [4.42, 1.46, 25.31], [0.07, 5.93, 25.52], [2.98, 11.77, 25.41], [5.84, 11.77, 25.56], [3.01, 5.84, 25.71], [1.45, 1.56, 27.47], [4.57, 10.25, 27.0], [4.16, 4.35, 27.21], [1.38, 7.47, 27.15], [1.32, 10.16, 27.4], [4.21, 1.61, 27.46], [4.51, 7.69, 27.41], [1.78, 4.1, 27.47], [5.86, 11.73, 29.79], [3.5, 5.54, 29.3], [0.5, 6.37, 29.29], [3.68, 10.83, 29.3], [4.28, 7.43, 29.43], [1.37, 4.46, 29.53], [4.05, 1.2, 29.44], [1.67, 10.43, 29.39], [5.76, 8.99, 29.76], [0.36, 2.56, 29.4], [3.24, 3.13, 30.13], [2.4, 8.35, 29.45], [5.11, 2.69, 43.61], [0.4, 5.64, 43.61], [3.3, 6.78, 43.34], [2.2, 3.83, 43.33], [1.32, 7.72, 42.53], [4.19, 4.77, 42.53], [0.29, 3.83, 41.64], [5.21, 6.78, 41.64], [2.06, 5.64, 41.44], [3.45, 2.68, 41.45], [1.28, 7.84, 40.19], [4.22, 4.88, 40.19], [0.47, 4.1, 38.9], [5.04, 7.04, 38.9], [2.26, 5.89, 38.74], [3.25, 2.94, 38.74], [1.28, 1.99, 37.83], [4.22, 4.95, 37.83], [5.19, 2.95, 36.92], [0.32, 5.89, 36.92], [3.4, 7.05, 36.75], [2.1, 4.08, 36.75], [4.22, 4.88, 35.48], [1.26, 7.79, 35.47], [4.99, 2.73, 34.16], [0.45, 5.62, 34.17], [3.26, 6.8, 34.06], [2.24, 3.83, 34.05], [1.26, 7.72, 33.08], [4.2, 4.77, 33.11], [0.32, 3.86, 32.18], [5.09, 6.77, 32.23], [2.15, 5.66, 32.15], [3.16, 2.65, 32.01], [1.1, 7.64, 30.56], [4.24, 4.63, 30.73], [5.11, 8.59, 43.61], [0.4, 11.54, 43.61], [3.3, 0.88, 43.34], [2.2, 9.73, 43.33], [1.32, 1.81, 42.53], [4.19, 10.67, 42.53], [0.29, 9.74, 41.64], [5.21, 0.87, 41.64], [2.06, 11.54, 41.44], [3.45, 8.58, 41.45], [1.28, 1.94, 40.19], [4.22, 10.78, 40.19], [0.47, 10.0, 38.9], [5.04, 1.14, 38.9], [2.26, 11.8, 38.74], [3.25, 8.84, 38.74], [1.28, 7.9, 37.83], [4.22, 10.85, 37.83], [5.19, 8.85, 36.92], [0.32, 11.79, 36.92], [3.4, 1.14, 36.75], [2.1, 9.99, 36.75], [4.29, 10.79, 35.48], [1.23, 1.95, 35.47], [5.04, 8.57, 34.2], [0.53, 11.58, 34.19], [3.21, 0.9, 34.1], [2.33, 9.74, 34.13], [1.2, 1.82, 33.05], [4.34, 10.65, 33.11], [0.59, 9.78, 32.44], [5.01, 0.94, 32.36], [2.4, 11.57, 32.06], [3.31, 8.61, 32.13], [1.02, 1.35, 30.58], [4.8, 10.38, 30.66]], "relaxed_positions_A": [[1.12, 1.36, 6.79], [4.75, 10.45, 6.81], [4.07, 4.54, 6.8], [1.8, 7.26, 6.81], [1.06, 10.87, 6.93], [4.81, 0.95, 6.93], [4.0, 6.84, 6.93], [1.88, 4.95, 6.93], [0.33, 2.7, 8.61], [5.56, 9.1, 8.61], [2.61, 8.61, 8.61], [3.27, 3.2, 8.61], [1.44, 4.42, 8.9], [4.43, 7.38, 8.9], [1.5, 10.32, 8.9], [4.38, 1.48, 8.9], [5.88, 5.9, 8.97], [2.94, 11.8, 8.97], [5.88, 11.8, 9.44], [2.94, 5.9, 9.44], [1.17, 1.44, 10.97], [4.7, 10.37, 10.97], [4.11, 4.47, 10.97], [1.76, 7.35, 10.97], [1.34, 9.96, 10.96], [4.55, 1.85, 10.96], [4.27, 7.75, 10.96], [1.61, 4.05, 10.96], [0.0, 0.0, 12.62], [2.94, 5.9, 12.62], [0.0, 5.9, 12.83], [2.94, 0.0, 12.83], [4.46, 7.37, 13.01], [1.42, 4.43, 13.01], [4.36, 1.47, 13.01], [1.52, 10.34, 13.01], [5.7, 8.99, 13.28], [0.18, 2.82, 13.28], [3.12, 3.09, 13.28], [2.76, 8.72, 13.28], [1.23, 1.52, 15.06], [4.65, 10.28, 15.06], [4.17, 4.38, 15.06], [1.71, 7.42, 15.06], [1.18, 10.69, 15.06], [4.7, 1.11, 15.06], [4.12, 7.01, 15.06], [1.76, 4.79, 15.06], [0.18, 2.82, 16.85], [5.7, 8.99, 16.85], [2.76, 8.72, 16.85], [3.12, 3.09, 16.85], [1.42, 4.43, 17.11], [4.46, 7.37, 17.11], [1.52, 10.34, 17.11], [4.36, 1.47, 17.11], [0.0, 5.9, 17.3], [2.94, 0.0, 17.3], [0.0, 0.0, 17.5], [2.94, 5.9, 17.5], [1.19, 1.45, 19.16], [4.69, 10.35, 19.16], [4.13, 4.45, 19.16], [1.75, 7.35, 19.16], [1.32, 9.95, 19.16], [4.56, 1.86, 19.16], [4.26, 7.76, 19.16], [1.62, 4.04, 19.16], [0.0, 0.0, 20.82], [2.94, 5.9, 20.82], [0.0, 5.9, 21.02], [2.94, 0.0, 21.02], [4.46, 7.37, 21.2], [1.42, 4.43, 21.2], [4.36, 1.47, 21.2], [1.52, 10.34, 21.2], [5.7, 8.99, 21.47], [0.18, 2.82, 21.47], [3.12, 3.09, 21.47], [2.76, 8.72, 21.47], [1.23, 1.52, 23.26], [4.65, 10.28, 23.26], [4.17, 4.38, 23.26], [1.71, 7.42, 23.26], [1.18, 10.69, 23.26], [4.7, 1.11, 23.26], [4.12, 7.01, 23.26], [1.76, 4.79, 23.26], [0.07, 2.93, 24.96], [5.74, 8.95, 25.06], [2.82, 8.75, 25.12], [3.1, 3.06, 25.02], [1.44, 4.38, 25.32], [4.43, 7.31, 25.3], [1.53, 10.38, 25.27], [4.42, 1.47, 25.33], [0.09, 5.93, 25.46], [2.98, 11.77, 25.38], [5.85, 11.78, 25.57], [3.04, 5.83, 25.66], [1.54, 1.45, 27.43], [4.63, 10.19, 27.0], [4.16, 4.38, 27.22], [1.37, 7.45, 27.23], [1.21, 10.08, 27.38], [4.12, 1.7, 27.45], [4.59, 7.7, 27.4], [1.8, 4.16, 27.45], [5.88, 11.75, 29.83], [3.53, 5.53, 29.26], [0.55, 6.37, 29.24], [3.71, 10.83, 29.3], [4.3, 7.44, 29.48], [1.36, 4.45, 29.53], [4.06, 1.2, 29.45], [1.69, 10.49, 29.37], [5.76, 9.01, 29.8], [0.37, 2.52, 29.35], [3.21, 3.1, 30.15], [2.38, 8.37, 29.38], [5.12, 2.69, 43.64], [0.41, 5.64, 43.64], [3.3, 6.78, 43.37], [2.21, 3.84, 43.36], [1.32, 7.72, 42.56], [4.2, 4.77, 42.56], [0.3, 3.84, 41.67], [5.22, 6.78, 41.67], [2.07, 5.65, 41.47], [3.46, 2.69, 41.48], [1.29, 7.85, 40.22], [4.22, 4.88, 40.22], [0.48, 4.1, 38.93], [5.05, 7.05, 38.94], [2.26, 5.9, 38.77], [3.26, 2.94, 38.77], [1.29, 2.0, 37.86], [4.23, 4.95, 37.86], [5.2, 2.95, 36.95], [0.32, 5.89, 36.95], [3.41, 7.05, 36.79], [2.11, 4.09, 36.78], [4.22, 4.88, 35.49], [1.28, 7.79, 35.48], [5.02, 2.75, 34.18], [0.41, 5.64, 34.15], [3.26, 6.79, 34.03], [2.21, 3.84, 34.03], [1.27, 7.72, 33.07], [4.19, 4.75, 33.11], [0.3, 3.85, 32.16], [5.11, 6.74, 32.16], [2.15, 5.64, 32.12], [3.18, 2.69, 32.02], [1.11, 7.65, 30.54], [4.28, 4.65, 30.69], [5.12, 8.59, 43.64], [0.41, 11.54, 43.64], [3.3, 0.88, 43.37], [2.21, 9.74, 43.36], [1.32, 1.82, 42.56], [4.2, 10.67, 42.56], [0.3, 9.74, 41.67], [5.22, 0.88, 41.67], [2.07, 11.55, 41.47], [3.46, 8.59, 41.48], [1.29, 1.95, 40.22], [4.22, 10.79, 40.22], [0.48, 10.0, 38.93], [5.05, 1.14, 38.94], [2.26, 11.8, 38.77], [3.26, 8.85, 38.77], [1.29, 7.9, 37.86], [4.23, 10.85, 37.86], [5.2, 8.85, 36.95], [0.32, 11.8, 36.95], [3.41, 1.15, 36.79], [2.11, 9.99, 36.78], [4.3, 10.78, 35.5], [1.23, 1.97, 35.49], [5.06, 8.55, 34.19], [0.53, 11.59, 34.22], [3.21, 0.89, 34.09], [2.38, 9.72, 34.1], [1.2, 1.82, 33.05], [4.36, 10.65, 33.08], [0.63, 9.79, 32.47], [5.01, 0.96, 32.38], [2.42, 11.62, 32.04], [3.33, 8.57, 32.11], [1.03, 1.38, 30.58], [4.81, 10.38, 30.67]], "largest_force_eV_per_A": 0.014}, "notes_on_the_results": {"warnings": ["The slab of PbZrO₃ carries a field, by which its levels are put 0.14 eV lower at the interface than in its middle. The values are less sure for that.", "The joined cell has rearranged, moving an atom of O in PbZrO₃ by 1.2 Å, and another search could end elsewhere."]}, "run_times": ["structure search with the learned potential PET-MAD and D3 (192 atoms): 898 s on 16 vCPUs (AMD EPYC).", "r²SCAN+rVV10 potentials and edges of a bulk crystal in our DFT code (40 atoms): 16 s on 16 vCPUs (Intel Xeon).", "HSE06 band edges of a bulk crystal in our DFT code (40 atoms): 50 s on 60 vCPUs (AMD EPYC).", "r²SCAN+rVV10 relaxation of a slab in our DFT code, 7 runs (72 to 192 atoms): 102 to 1,214 s each on 16 vCPUs (AMD EPYC, Intel Xeon).", "r²SCAN+rVV10 single point of a slab in our DFT code, 3 runs (192 atoms): 282 to 389 s each on 60 vCPUs (Intel Xeon).", "r²SCAN+rVV10 single point of a slab in our DFT code, 4 runs (72 to 120 atoms): 39 to 384 s each on 16 vCPUs (AMD EPYC)."]}